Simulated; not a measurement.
{"formula": "LaTe2O5Br", "space_group": "I4/mmm", "property": "effective masses", "method": {"name": "r²SCAN+rVV10 without spin–orbit coupling or phonons, as the bare bands' conductivity masses, averaged over each edge's carriers at 300 K", "program": "The DFT code and BoltzTraP2 26.3.1", "known_error": "In our tests against HSE06 with spin–orbit coupling, r²SCAN's mean masses were 8% off for the electrons of 12 semiconductors and 13% off for the holes of nine, which were mostly too light."}, "notes": ["A carrier's mass is the harmonic mean over directions.", "The distance to the next band is the least at one k-point, among the states within 0.1 eV of the edge.", "Spin–orbit coupling on its heavy atoms can change the masses markedly.", "Coordinates of k are in the reciprocal axes of the conventional cell.", "The remaining notes are on the crystal's structure and ground state.", "The gap in r²SCAN+rVV10 is typically 20 to 30% too narrow, by our tests.", "With spin–orbit coupling a gap in r²SCAN+rVV10 is usually too narrow, so it needn't be nearer the real one than the gap without."], "structure": {"cell": {"a": 5.41, "c": 18.798}, "sites": [["La", "4d", 0, 0.5, 0.25], ["Te", "4e", 0, 0, 0.1039], ["Te", "4e", 0, 0, 0.3738], ["Br", "4c", 0, 0.5, 0], ["O", "4e", 0, 0, 0.2711], ["O", "16m", 0.2328, 0.2328, 0.1549]], "relaxed_in": "r²SCAN+rVV10", "starting_structure": "a guess, made by putting other elements into another crystal's structure, and relaxing or resizing it with learned potentials"}, "values": {"electron_mass_mₑ": 0.62, "electron_masses_by_direction_mₑ": {"in the ab plane": 0.46, "along c": 1.9}, "electron_density_of_states_mass_mₑ": 1.8, "effective_density_of_conduction_states_at_300_K_per_cm3": 6.3e+19, "conduction_bottom_at": "near k = (0.42, 0, 0)", "distance_to_the_next_conduction_band_eV": 0.2, "hole_mass_mₑ": 1.7, "hole_masses_by_direction_mₑ": {"in the ab plane": 1.2, "along c": 6.5}, "hole_density_of_states_mass_mₑ": 4.4, "effective_density_of_valence_states_at_300_K_per_cm3": 2.3e+20, "valence_top_at": "zone-boundary point k = (0.5, 0.5, 0)", "distance_to_the_next_valence_band_eV": 0.01}, "ground_state": {"method": "r²SCAN+rVV10", "program": "dft", "energy_above_hull_meV_per_atom": 0, "magnetic_order": "none"}, "run_times": {"this_property": ["r²SCAN+rVV10 single point with band energies, 5 runs (18 atoms, 36 k-points): from 6 s (bands at 30 k-points) to 46 s (bands at 320 k-points) on 16 vCPUs (Intel Xeon), summing to 1.9 min.", "r²SCAN+rVV10 single point with band energies, 2 runs (18 atoms, 36 k-points): 12 s (bands at 1 k-point) and 19 s (bands at 24 k-points) on 4 vCPUs (Intel Xeon).", "BoltzTraP2, band interpolation and Boltzmann transport (18 atoms, 6 bands, 457 irreducible k-points): 15 s on 4 vCPUs (AMD EPYC).", "Together these used 34 vCPU-minutes."]}}